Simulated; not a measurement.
{"series": "Adsorption of HfCp(NMe2)3 on hydroxylated (0001) faces of semiconductors", "what_changes": "the compound", "about": "These values are gathered from the members' own records, and the series may have further members that aren't given here. A pair of members is compared in the methods that have both. The methods disagree on it if two put it in opposite orders, each by more than any stated margin, and it's otherwise too close to tell if one is within that margin. Signs are counted likewise. A percentage is null where the mean size is within the margin. Agreement between methods doesn't show that they're right.", "quantities": [{"quantity": "adsorption energy, in eV", "methods_and_checks": ["Plane-wave PAW DFT, with one adsorbate in a periodic slab's cell. A learned potential proposed the poses, r²SCAN+rVV10 relaxed the best, and the other functionals took its lowest structure, which they relaxed again on metals and left as it was elsewhere, so another form may be lower in them. Each value is for the lowest structure found in which the adsorbate stays whole, counted from the clean slab and the free adsorbate, and is negative for binding. A member that reacted in every start, or in effect in its lowest structure, is missing. Reactions weren't searched for and no barrier was calculated, so a member with no remark on a lower product may be only metastable too. Members can also differ in their cell, as each one's coverage shows, and unlike surfaces in their slab's thickness and in how fully they're ended."], "members": [{"member": "4H-SiC(0001), with one OH on each top Si atom", "note": "1.0 per nm²; no bond to the surface; its class is unchecked against measurements", "r²SCAN+rVV10": -0.8, "rev-vdW-DF2": -0.64, "RPBE-D3": -0.73, "HSE06-D3": -0.8, "ωB97M-V": -0.93}, {"member": "GaN(0001), with OH on three in four of the top Ga atoms and H₂O on the rest", "note": "1.0 per nm²; hydrogen-bonded; counted from a metastable form of the clean slab; its class is unchecked against measurements", "r²SCAN+rVV10": -0.82, "rev-vdW-DF2": -0.64, "RPBE-D3": -0.7, "HSE06-D3": -0.81, "ωB97M-V": -0.86}, {"member": "hydroxylated wurtzite ZnO(0001), with 5.6 bridging OH per nm²", "note": "0.9 per nm²; Hf bonded to the surface's O at 2.17 Å, with 4 Hf–C bonds much stretched, with 6 Zn–O bonds of the slab opened; its class is unchecked against measurements; its own record has a doubt", "r²SCAN+rVV10": -2.43, "rev-vdW-DF2": -1.99, "RPBE-D3": -2.59, "HSE06-D3": -2.55, "ωB97M-V": -2.45}], "agreement": {"margin": 0.05, "all methods": {"on_each_member's_sign": {"agree": 3, "disagree": 0}, "on_each_pair's_order": {"agree": 2, "disagree": 0, "too_close_to_tell": 1}}, "rev-vdW-DF2 against r²SCAN+rVV10": {"on_each_member's_sign": {"agree": 3, "disagree": 0}, "on_each_pair's_order": {"agree": 2, "disagree": 0, "too_close_to_tell": 1}, "mean_difference": 0.26, "mean_absolute_difference_as_percent_of_the_mean_size": 19.3, "mean_absolute_difference_in_changes_between_members_as_percent_of_their_mean_size": 17.2}, "RPBE-D3 against r²SCAN+rVV10": {"on_each_member's_sign": {"agree": 3, "disagree": 0}, "on_each_pair's_order": {"agree": 2, "disagree": 0, "too_close_to_tell": 1}, "mean_difference": 0.01, "mean_absolute_difference_as_percent_of_the_mean_size": 8.6, "mean_absolute_difference_in_changes_between_members_as_percent_of_their_mean_size": 17.2}, "HSE06-D3 against r²SCAN+rVV10": {"on_each_member's_sign": {"agree": 3, "disagree": 0}, "on_each_pair's_order": {"agree": 2, "disagree": 0, "too_close_to_tell": 1}, "mean_difference": -0.0367, "mean_absolute_difference_as_percent_of_the_mean_size": 3.2, "mean_absolute_difference_in_changes_between_members_as_percent_of_their_mean_size": 8.0}, "ωB97M-V against r²SCAN+rVV10": {"on_each_member's_sign": {"agree": 3, "disagree": 0}, "on_each_pair's_order": {"agree": 2, "disagree": 0, "too_close_to_tell": 1}, "mean_difference": -0.0633, "mean_absolute_difference_as_percent_of_the_mean_size": 4.7, "mean_absolute_difference_in_changes_between_members_as_percent_of_their_mean_size": 6.7}}}]}